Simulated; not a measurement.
{"formula": "Cr2SbS2", "space_group": "P2_1/m", "property": "orbital make-up of the electronic states", "method": {"name": "r²SCAN, with Löwdin's projections of the states", "program": "our DFT code", "known_error": "In our tests on 61 crystals, our DFT code and VASP agreed within 0.05 eV on a centre and 1 point on a share nine times in ten, but another choice of orbitals often changes a share by 10 to 60% of itself, and typically moves a centre by 0.1 eV, or by 0.3 for an early metal's d and 0.7 for a metal's p."}, "notes": ["Our DFT code projects the states on free atoms' orbitals, made orthogonal by Löwdin's method, and our own script averages over energy, so counts and shares are approximate.", "A shell's centre is the mean energy of the middle 80% of its filled states, over all its element's atoms, and its marks are the means around their 10% and 90% points. Its count includes its share of the bonds, so a formally empty shell has one too.", "Energies are from the Fermi level, and states are counted down to −17 eV. A shell may have gaps between its marks, so its centre is a mean and needn't be a level. Weight in a distant band can pull a mark far out, and the centre too.", "Densities of states are of both spins, and are converged to about 5%, except beside narrow peaks and in dips. Those at the Fermi level are averaged over about 0.1 eV, so beside a steep edge they take in its tail.", "The rest of the states lies in shells that aren't named, such as most elements' outer s, or in no orbital, as between the atoms. Most metals' empty p shells aren't projected on, so their neighbours' counts and shares take in part of that weight.", "These states are calculated without spin–orbit coupling, which would split Sb 5p.", "The remaining notes are on the crystal's structure and ground state.", "r²SCAN can give a metal moments that are too large, or that the real one lacks, and can choose the wrong order.", "r²SCAN's large moments on Cr made several metals' volumes over 5% too large in our tests."], "structure": {"cell": {"a": 6.621, "b": 3.546, "c": 8.818, "beta": 106.58}, "sites": [["Cr", "2e", 0.1385, 0.25, 0.1402], ["Cr", "2e", 0.3287, 0.25, 0.5263], ["Sb", "2e", 0.9879, 0.25, 0.6446], ["S", "2e", 0.489, 0.25, 0.3228], ["S", "2e", 0.7804, 0.25, 0.0012]], "relaxed_in": "r²SCAN", "starting_structure": "a guess, made by putting other elements into another crystal's structure, and relaxing or resizing it with learned potentials"}, "values": {"filled_shells": {"Cr 3d": {"electrons_per_atom": 4.9, "centre_eV": -2.19, "lower_mark_eV": -5.1, "upper_mark_eV": -0.7}, "Sb 5s": {"electrons_per_atom": 1.7, "centre_eV": -9.11, "lower_mark_eV": -11.1, "upper_mark_eV": -4.8}, "Sb 5p": {"electrons_per_atom": 3.4, "centre_eV": -2.65, "lower_mark_eV": -6.2, "upper_mark_eV": -0.6}, "S 3p": {"electrons_per_atom": 4.6, "centre_eV": -3.58, "lower_mark_eV": -5.3, "upper_mark_eV": -1.3}}, "states_at_the_fermi_level_per_eV_per_atom": 0.28, "mean_states_per_eV_per_atom_in_ranges_from_the_fermi_level": {"−1.5 to 0 eV": 0.83, "−0.3 to 0 eV": 0.41, "0 to 0.3 eV": 0.22, "0 to 1.5 eV": 0.3}, "shares_at_the_fermi_level_percent": {"Cr 3d": 49, "Sb 5p": 26, "S 3p": 20, "Sb 5s": 1, "the rest": 5}, "states_at_the_fermi_level_per_eV_per_atom_of_its_element": {"Cr 3d": 0.34, "Sb 5s": 0.008, "Sb 5p": 0.36, "S 3p": 0.14}}, "ground_state": {"method": "r²SCAN", "program": "our DFT code", "energy_above_hull_meV_per_atom": 108, "magnetic_order": "antiferromagnetic"}, "notes_on_the_results": {"notes": ["Within 1.5 eV of the Fermi level the density of states, per eV and atom and averaged over about 0.1 eV, is highest (1.30) at −1.25 eV. It stays above half of that from −1.88 to −0.63 eV, which reaches beyond those 1.5 eV. Within 1.5 eV of the Fermi level it is lowest (0.18) at +0.75 eV."]}, "run_times": {"this_property": ["Our DFT code, r²SCAN single point with density of states (10 atoms, 300 k-points, 1,672-point k-mesh for the density of states, spin-polarised): 2.4 min on 16 vCPUs (AMD EPYC)."]}}